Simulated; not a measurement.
{"formula": "NaPbP3O9", "space_group": "P-1", "property": "effective masses", "method": {"name": "r²SCAN without spin–orbit coupling or phonons, as the bare bands' conductivity masses, averaged over each edge's carriers at 300 K", "program": "The DFT code and BoltzTraP2 26.3.1"}, "notes": ["A carrier's mass is the harmonic mean over directions.", "The distance to the next band is the least at one k-point, among the states within 0.1 eV of the edge.", "Spin–orbit coupling on its heavy atoms can change the masses markedly.", "Coordinates of k are in the reciprocal axes of the conventional cell.", "The remaining notes are on the crystal's structure and ground state.", "The gap in r²SCAN is typically 20 to 30% too narrow, by our tests.", "With spin–orbit coupling a gap in r²SCAN is usually too narrow, so it needn't be nearer the real one than the gap without."], "caution": "Some of these results are doubtful; see the notes after them.", "structure": {"cell": {"a": 6.812, "b": 7.197, "c": 7.795, "alpha": 84.21, "beta": 80.18, "gamma": 84.03}, "sites": [["Na", "2i", 0.0356, 0.1247, 0.1542], ["Pb", "2i", 0.485, 0.7649, 0.853], ["P", "2i", 0.1023, 0.6136, 0.2228], ["P", "2i", 0.2963, 0.8296, 0.4439], ["P", "2i", 0.3303, 0.2856, 0.7713], ["O", "2i", 0.132, 0.3579, 0.6963], ["O", "2i", 0.1465, 0.7592, 0.0733], ["O", "2i", 0.1553, 0.4118, 0.1977], ["O", "2i", 0.1942, 0.6594, 0.3884], ["O", "2i", 0.2445, 0.8313, 0.6373], ["O", "2i", 0.2606, 0.0031, 0.3289], ["O", "2i", 0.3024, 0.1129, 0.8947], ["O", "2i", 0.4176, 0.4373, 0.8439], ["O", "2i", 0.4678, 0.24, 0.5896]], "relaxed_in": "r²SCAN", "starting_structure": "a guess, made by putting other elements into another crystal's structure, and relaxing or resizing it with learned potentials"}, "values": {"electron_mass_mₑ": 1.9, "electron_masses_by_direction_mₑ": {"at 16° from c": 1.1, "at 14° from the normal to the bc plane": 2.1, "at 16° from the normal to the ac plane": 4.6}, "electron_density_of_states_mass_mₑ": 2.6, "effective_density_of_conduction_states_at_300_K_per_cm3": 1.1e+20, "conduction_bottom_at": "zone-boundary point k = (0, 0.5, 0.5)", "distance_to_the_next_conduction_band_eV": 0.38, "hole_mass_mₑ": 4.2, "hole_masses_by_direction_mₑ": {"at 21° from the normal to the ac plane": 2.2, "at 10° from the normal to the bc plane": 5.7, "at 18° from c": 11}, "hole_density_of_states_mass_mₑ": 6.0, "effective_density_of_valence_states_at_300_K_per_cm3": 3.7e+20, "valence_top_at": "zone-boundary point k = (0.5, 0.5, 0.5)", "distance_to_the_next_valence_band_eV": 0.13}, "ground_state": {"method": "r²SCAN", "program": "dft", "energy_above_hull_meV_per_atom": 0, "magnetic_order": "none"}, "notes_on_the_results": {"notes": ["The remaining notes are on the crystal's structure and ground state.", "Learned potentials relaxed some other structures of this formula and put them higher, and DFT didn't calculate them, so one may still be lower."], "on_the_method": {"known_error": "We have no test on bands as narrow as its holes', whose masses depend strongly on the functional, and whose real carriers often hop as small polarons."}}, "run_times": {"this_property": ["r²SCAN single point with band energies, 6 runs (28 atoms, 36 k-points): from 7 s (bands at 2 k-points) to 28 s (bands at 320 k-points) on 16 vCPUs, summing to 2.1 min.", "BoltzTraP2, band interpolation and Boltzmann transport (28 atoms, 4 bands, 600 irreducible k-points): 6 s on 4 vCPUs (Intel Xeon).", "Together these used 34 vCPU-minutes."]}}